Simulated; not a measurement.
{"series": "Cu clusters on α-cristobalite SiO₂(101) with 4.9 Si–CH₃ per nm²", "what_changes": "the number of atoms", "about": "These values are gathered from the members' own records, and the series may have further members that aren't given here. A pair of members is compared in the methods that have both. The methods disagree on it if two put it in opposite orders, each by more than any stated margin, and it's otherwise too close to tell if one is within that margin. Signs are counted likewise. A percentage is null where the mean size is within the margin. Agreement between methods doesn't show that they're right.", "quantities": [{"quantity": "heaped less flat, for the whole cluster (positive if flat is lower), in eV", "methods_and_checks": ["Slab DFT in our DFT code, on the lowest flat and heaped clusters that a search with learned potentials and DFT found. Each semilocal method relaxed those, and any hybrid's or VASP's values are single points. A positive binding is a gain. One that breaks or much stretches a bond of the slab counts as reacted, and is used only where no other was found, or where most clusters react. A cluster is heaped if an atom sits on top of others, or stands over 1.2 Å above one and clearly further from the slab, so an upright one counts. Any other is called flat, and can be tilted, puckered or even three-dimensional. Either may be a saddle. This method missed our own marks against measurements. In r²SCAN+rVV10, dimers' binding on metals had a median error of 47% (0.09 eV; always guessing the measured median gives 34%), too strong in 6 of 14, with the right sign in 10 of 11 changes over 0.1 eV. Lone atoms' binding, nearly all on metals, had a median error of 26% (0.53 eV; always guessing the measured median gives 15%), too strong in 21 of 26, with the right sign in 48 of 62 changes over 0.1 eV. Whether the flat cluster of six is the lower gave the observed wetting in 50 of 59 pairs, and wrongly said 'wets' in 9 and 'does not wet' in 0, while guessing that metals alone are wetted gets 50. No nitride, silica or passivated face was among these. The search can miss a form's lowest cluster, and the slab, its mesh or a sheet's cell can be too small. A search of twice the effort from another seed, on 25 random pairs whose surface mostly stays intact, ended over 0.1 eV lower for 8 of 129 structures and as much higher for 1 (by at most 1.2 eV, or 11% of that one's binding against free atoms). It found 6 forms that the first hadn't, and missed 3. With a denser mesh (and a metal one layer thicker) or a wider sheet, the binding per atom of 12 clusters of four against free atoms moved by at most 0.09 eV (2%). Heaped less flat moved by at most 0.11 eV (10% of its mean size), but for one case whose new search missed the lowest heap, by 2.0 eV."], "members": [{"member": "2 atoms", "r²SCAN+rVV10": -0.26, "PBEsol": -0.2, "HSE06+D3(BJ)": -0.4}, {"member": "3 atoms", "note": "Its flat form's atoms differ in height by 1.0 Å, so that form isn't a level layer.", "r²SCAN+rVV10": -0.3, "PBEsol": -0.2, "rev-vdW-DF2": -0.28}, {"member": "4 atoms", "note": "Its flat form's atoms differ in height by 1.1 Å, so that form isn't a level layer.", "r²SCAN+rVV10": -0.22, "PBEsol": -0.07, "rev-vdW-DF2": -0.22, "HSE06+D3(BJ)": -0.22}], "agreement": {"margin": 0.05, "all methods": {"on_each_member's_sign": {"agree": 3, "disagree": 0}, "on_each_pair's_order": {"agree": 1, "disagree": 0, "too_close_to_tell": 2}}, "PBEsol against r²SCAN+rVV10": {"on_each_member's_sign": {"agree": 3, "disagree": 0}, "on_each_pair's_order": {"agree": 1, "disagree": 0, "too_close_to_tell": 2}, "mean_difference": 0.103, "mean_absolute_difference_as_percent_of_the_mean_size": 39.7, "mean_absolute_difference_in_changes_between_members_as_percent_of_their_mean_size": 112.5}, "HSE06+D3(BJ) against r²SCAN+rVV10": {"on_each_member's_sign": {"agree": 2, "disagree": 0}, "on_each_pair's_order": {"agree": 0, "disagree": 0, "too_close_to_tell": 1}, "mean_difference": -0.07, "mean_absolute_difference_as_percent_of_the_mean_size": 29.2, "mean_absolute_difference_in_changes_between_members_as_percent_of_their_mean_size": null}, "rev-vdW-DF2 against r²SCAN+rVV10": {"on_each_member's_sign": {"agree": 2, "disagree": 0}, "on_each_pair's_order": {"agree": 1, "disagree": 0}, "mean_difference": 0.01, "mean_absolute_difference_as_percent_of_the_mean_size": 3.8, "mean_absolute_difference_in_changes_between_members_as_percent_of_their_mean_size": 25.0}}}, {"quantity": "binding of the last atom, against a lone adatom, in eV", "methods_and_checks": ["Slab DFT in our DFT code, on the lowest flat and heaped clusters that a search with learned potentials and DFT found. Each semilocal method relaxed those, and any hybrid's or VASP's values are single points. A positive binding is a gain. One that breaks or much stretches a bond of the slab counts as reacted, and is used only where no other was found, or where most clusters react. A cluster is heaped if an atom sits on top of others, or stands over 1.2 Å above one and clearly further from the slab, so an upright one counts. Any other is called flat, and can be tilted, puckered or even three-dimensional. Either may be a saddle. This method missed our own marks against measurements. In r²SCAN+rVV10, dimers' binding on metals had a median error of 47% (0.09 eV; always guessing the measured median gives 34%), too strong in 6 of 14, with the right sign in 10 of 11 changes over 0.1 eV. Lone atoms' binding, nearly all on metals, had a median error of 26% (0.53 eV; always guessing the measured median gives 15%), too strong in 21 of 26, with the right sign in 48 of 62 changes over 0.1 eV. Whether the flat cluster of six is the lower gave the observed wetting in 50 of 59 pairs, and wrongly said 'wets' in 9 and 'does not wet' in 0, while guessing that metals alone are wetted gets 50. No nitride, silica or passivated face was among these. The search can miss a form's lowest cluster, and the slab, its mesh or a sheet's cell can be too small. A search of twice the effort from another seed, on 25 random pairs whose surface mostly stays intact, ended over 0.1 eV lower for 8 of 129 structures and as much higher for 1 (by at most 1.2 eV, or 11% of that one's binding against free atoms). It found 6 forms that the first hadn't, and missed 3. With a denser mesh (and a metal one layer thicker) or a wider sheet, the binding per atom of 12 clusters of four against free atoms moved by at most 0.09 eV (2%). Heaped less flat moved by at most 0.11 eV (10% of its mean size), but for one case whose new search missed the lowest heap, by 2.0 eV."], "members": [{"member": "2 atoms", "r²SCAN+rVV10": 2.31, "PBEsol": 2.58, "rev-vdW-DF2": 2.44, "HSE06+D3(BJ)": 2.24}, {"member": "3 atoms", "note": "Its flat form's atoms differ in height by 1.0 Å, so that form isn't a level layer.", "r²SCAN+rVV10": 1.47, "PBEsol": 1.54, "rev-vdW-DF2": 1.34}, {"member": "4 atoms", "note": "Its flat form's atoms differ in height by 1.1 Å, so that form isn't a level layer.", "r²SCAN+rVV10": 2.45, "PBEsol": 2.58, "rev-vdW-DF2": 2.28}, {"member": "5 atoms", "r²SCAN+rVV10": 1.94, "PBEsol": 2.07, "rev-vdW-DF2": 1.84}, {"member": "6 atoms", "note": "Its own record lists doubts.", "r²SCAN+rVV10": 2.63, "PBEsol": 2.95, "rev-vdW-DF2": 2.5}], "agreement": {"margin": 0.05, "all methods": {"on_each_member's_sign": {"agree": 5, "disagree": 0}, "on_each_pair's_order": {"agree": 9, "disagree": 1}}, "PBEsol against r²SCAN+rVV10": {"on_each_member's_sign": {"agree": 5, "disagree": 0}, "on_each_pair's_order": {"agree": 9, "disagree": 0, "too_close_to_tell": 1}, "mean_difference": 0.184, "mean_absolute_difference_as_percent_of_the_mean_size": 8.5, "mean_absolute_difference_in_changes_between_members_as_percent_of_their_mean_size": 22.6}, "rev-vdW-DF2 against r²SCAN+rVV10": {"on_each_member's_sign": {"agree": 5, "disagree": 0}, "on_each_pair's_order": {"agree": 9, "disagree": 1}, "mean_difference": -0.08, "mean_absolute_difference_as_percent_of_the_mean_size": 6.1, "mean_absolute_difference_in_changes_between_members_as_percent_of_their_mean_size": 22.3}}}, {"quantity": "energy per atom over the bulk metal, in eV", "methods_and_checks": ["Slab DFT in our DFT code, on the lowest flat and heaped clusters that a search with learned potentials and DFT found. Each semilocal method relaxed those, and any hybrid's or VASP's values are single points. A positive binding is a gain. One that breaks or much stretches a bond of the slab counts as reacted, and is used only where no other was found, or where most clusters react. A cluster is heaped if an atom sits on top of others, or stands over 1.2 Å above one and clearly further from the slab, so an upright one counts. Any other is called flat, and can be tilted, puckered or even three-dimensional. Either may be a saddle. This method missed our own marks against measurements. In r²SCAN+rVV10, dimers' binding on metals had a median error of 47% (0.09 eV; always guessing the measured median gives 34%), too strong in 6 of 14, with the right sign in 10 of 11 changes over 0.1 eV. Lone atoms' binding, nearly all on metals, had a median error of 26% (0.53 eV; always guessing the measured median gives 15%), too strong in 21 of 26, with the right sign in 48 of 62 changes over 0.1 eV. Whether the flat cluster of six is the lower gave the observed wetting in 50 of 59 pairs, and wrongly said 'wets' in 9 and 'does not wet' in 0, while guessing that metals alone are wetted gets 50. No nitride, silica or passivated face was among these. The search can miss a form's lowest cluster, and the slab, its mesh or a sheet's cell can be too small. A search of twice the effort from another seed, on 25 random pairs whose surface mostly stays intact, ended over 0.1 eV lower for 8 of 129 structures and as much higher for 1 (by at most 1.2 eV, or 11% of that one's binding against free atoms). It found 6 forms that the first hadn't, and missed 3. With a denser mesh (and a metal one layer thicker) or a wider sheet, the binding per atom of 12 clusters of four against free atoms moved by at most 0.09 eV (2%). Heaped less flat moved by at most 0.11 eV (10% of its mean size), but for one case whose new search missed the lowest heap, by 2.0 eV."], "members": [{"member": "2 atoms", "r²SCAN+rVV10": 2.5, "PBEsol": 2.44, "rev-vdW-DF2": 2.12}, {"member": "3 atoms", "note": "Its flat form's atoms differ in height by 1.0 Å, so that form isn't a level layer.", "r²SCAN+rVV10": 2.39, "PBEsol": 2.36, "rev-vdW-DF2": 2.08}, {"member": "4 atoms", "note": "Its flat form's atoms differ in height by 1.1 Å, so that form isn't a level layer.", "r²SCAN+rVV10": 2.1, "PBEsol": 2.06, "rev-vdW-DF2": 1.83}, {"member": "5 atoms", "r²SCAN+rVV10": 2.02, "PBEsol": 1.98, "rev-vdW-DF2": 1.76}, {"member": "6 atoms", "note": "Its own record lists doubts.", "r²SCAN+rVV10": 1.85, "PBEsol": 1.78, "rev-vdW-DF2": 1.61}], "agreement": {"margin": 0.04, "all methods": {"on_each_member's_sign": {"agree": 5, "disagree": 0}, "on_each_pair's_order": {"agree": 9, "disagree": 0, "too_close_to_tell": 1}}, "PBEsol against r²SCAN+rVV10": {"on_each_member's_sign": {"agree": 5, "disagree": 0}, "on_each_pair's_order": {"agree": 10, "disagree": 0}, "mean_difference": -0.048, "mean_absolute_difference_as_percent_of_the_mean_size": 2.2, "mean_absolute_difference_in_changes_between_members_as_percent_of_their_mean_size": 6.0}, "rev-vdW-DF2 against r²SCAN+rVV10": {"on_each_member's_sign": {"agree": 5, "disagree": 0}, "on_each_pair's_order": {"agree": 9, "disagree": 0, "too_close_to_tell": 1}, "mean_difference": -0.292, "mean_absolute_difference_as_percent_of_the_mean_size": 13.4, "mean_absolute_difference_in_changes_between_members_as_percent_of_their_mean_size": 19.8}}}]}